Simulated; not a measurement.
{"material": "amorphous Si₅₅Al₄₅ oxynitride with 28% N", "family": "silicate, aluminate and oxynitride glasses", "design": {"Al": 45, "Mg": 0, "Sr": 0, "La": 0, "Y": 0, "Sc": 0, "Ta": 0, "Ti": 0, "nitrogen": 28}, "nominal_atomic_percent": {"Si": 21.51, "Al": 17.6, "O": 43.84, "N": 17.05}, "method": "One small cell of this glass, which a learned potential quenched from the melt. r²SCAN in the DFT code relaxed the atoms without spin, in a cell whose volume the potential had set, and HSE06 was run on the result. A gap lies between a cell's highest filled and lowest empty levels at Γ, so tail and defect states count. The formation energy is from the elements' crystals and O₂ and N₂ molecules, with no correction. The quench is many orders of magnitude faster than any real melt's, and the glass has no hydrogen or pores, so a deposited film may be denser or lighter. This composition may crystallise, unmix or lose nitrogen when it is really melted.", "check_against_measurements": "None of these values has been checked against measurements.", "atoms_in_the_cell": {"Al": 14, "N": 14, "O": 36, "Si": 18}, "shows_crystalline_order": false, "formation_energy_ev_per_atom": -2.399, "r2scan_gap_ev": 3.347, "hse06_gap_ev": 4.282, "relaxation": {"converged": true, "steps": 6, "energy_change_ev": -0.099, "largest_force_left_ev_per_angstrom": 0.025}, "structure_from_the_learned_potential": {"cubic_cell_side_angstrom": 10.013, "positions_angstrom": {"Al": [[0.088, 1.699, 8.976], [0.678, 5.824, 2.551], [2.648, 3.837, 4.349], [5.827, 7.893, 0.976], [5.04, 1.336, 4.984], [7.869, 5.278, 5.107], [3.179, 4.752, 1.873], [8.043, 1.424, 3.979], [8.644, 7.32, 6.756], [2.662, 2.308, 6.543], [7.94, 9.281, 9.031], [9.351, 7.993, 3.829], [7.615, 0.652, 6.904], [5.771, 3.793, 3.969]], "N": [[2.906, 6.105, 8.09], [0.467, 6.916, 7.004], [5.79, 0.726, 6.623], [2.933, 9.192, 1.453], [9.139, 4.992, 1.59], [6.37, 2.069, 3.964], [1.566, 4.157, 2.723], [9.509, 2.024, 3.1], [3.932, 0.048, 4.109], [1.763, 1.476, 2.197], [1.413, 7.596, 9.864], [5.467, 4.585, 8.434], [2.927, 0.462, 6.578], [0.235, 9.702, 1.411]], "O": [[1.212, 9.617, 4.296], [2.312, 5.225, 5.395], [4.313, 0.723, 8.966], [1.518, 0.806, 9.408], [1.349, 2.691, 5.325], [2.709, 7.827, 5.786], [7.081, 6.804, 1.365], [0.117, 2.901, 0.415], [0.469, 5.193, 9.153], [4.195, 4.348, 3.262], [4.378, 8.526, 7.726], [8.845, 9.696, 3.702], [3.858, 2.747, 5.226], [6.314, 2.17, 9.685], [9.177, 4.187, 5.465], [3.461, 4.373, 0.234], [2.429, 6.41, 1.942], [4.963, 6.388, 6.429], [7.94, 8.875, 7.256], [7.521, 5.975, 7.057], [5.388, 8.612, 2.46], [6.423, 4.324, 1.099], [7.119, 5.017, 3.449], [4.351, 7.208, 0.316], [3.049, 3.346, 7.852], [6.407, 9.451, 9.971], [8.534, 0.873, 8.572], [8.863, 8.025, 9.681], [8.353, 7.066, 4.968], [9.762, 7.382, 2.177], [0.243, 2.64, 7.534], [8.089, 4.046, 9.171], [4.853, 0.978, 1.545], [8.686, 1.572, 5.757], [0.714, 6.795, 4.202], [6.298, 4.413, 5.638]], "Si": [[0.679, 2.789, 2.159], [7.479, 5.341, 1.859], [4.254, 9.739, 2.474], [9.841, 2.831, 5.99], [2.866, 7.6, 0.833], [3.673, 4.569, 8.663], [1.767, 0.351, 0.924], [2.665, 9.606, 5.114], [9.42, 4.394, 0.044], [6.026, 5.302, 6.993], [3.762, 7.207, 7.085], [6.514, 3.782, 9.579], [5.45, 0.873, 0.066], [1.246, 6.483, 8.516], [0.023, 8.171, 0.748], [1.466, 6.551, 5.63], [4.408, 0.132, 7.446], [0.337, 0.479, 3.009]]}}, "structure_relaxed_by_dft": {"cubic_cell_side_angstrom": 10.013, "positions_angstrom": {"Al": [[0.095, 1.705, 8.979], [0.692, 5.833, 2.541], [2.658, 3.835, 4.341], [5.813, 7.896, 1.009], [5.064, 1.328, 4.968], [7.865, 5.274, 5.116], [3.181, 4.756, 1.87], [8.043, 1.443, 3.953], [8.633, 7.316, 6.765], [2.687, 2.312, 6.536], [7.945, 9.284, 9.042], [9.329, 7.988, 3.825], [7.616, 0.659, 6.903], [5.766, 3.78, 3.959]], "N": [[2.902, 6.102, 8.087], [0.452, 6.892, 7.009], [5.796, 0.719, 6.612], [2.944, 9.196, 1.428], [9.135, 5.003, 1.581], [6.37, 2.07, 3.944], [1.567, 4.157, 2.726], [9.514, 2.017, 3.084], [3.923, 0.08, 4.093], [1.772, 1.464, 2.197], [1.398, 7.592, 9.868], [5.469, 4.582, 8.442], [2.947, 0.474, 6.572], [0.22, 9.704, 1.404]], "O": [[1.213, 9.648, 4.308], [2.307, 5.219, 5.392], [4.324, 0.695, 8.958], [1.514, 0.804, 9.404], [1.35, 2.682, 5.348], [2.711, 7.798, 5.793], [7.066, 6.812, 1.404], [0.136, 2.906, 0.422], [0.475, 5.183, 9.15], [4.196, 4.359, 3.261], [4.401, 8.51, 7.687], [8.842, 9.69, 3.712], [3.868, 2.754, 5.213], [6.304, 2.18, 9.688], [9.183, 4.193, 5.454], [3.457, 4.355, 0.232], [2.424, 6.415, 1.931], [4.961, 6.359, 6.429], [7.936, 8.872, 7.271], [7.529, 5.953, 7.054], [5.389, 8.645, 2.475], [6.426, 4.332, 1.104], [7.136, 5.006, 3.451], [4.352, 7.199, 0.331], [3.06, 3.35, 7.844], [6.416, 9.455, 9.986], [8.534, 0.872, 8.581], [8.841, 7.998, 9.684], [8.333, 7.065, 4.978], [9.742, 7.376, 2.178], [0.214, 2.674, 7.555], [8.088, 4.04, 9.184], [4.846, 0.998, 1.545], [8.677, 1.585, 5.756], [0.705, 6.806, 4.212], [6.309, 4.401, 5.64]], "Si": [[0.702, 2.779, 2.158], [7.482, 5.346, 1.866], [4.237, 9.758, 2.463], [9.84, 2.836, 6.001], [2.866, 7.608, 0.822], [3.676, 4.569, 8.667], [1.762, 0.347, 0.923], [2.668, 9.654, 5.1], [9.427, 4.384, 0.049], [6.032, 5.288, 6.995], [3.755, 7.197, 7.066], [6.516, 3.784, 9.593], [5.45, 0.872, 0.069], [1.245, 6.482, 8.522], [0.005, 8.172, 0.751], [1.464, 6.543, 5.635], [4.419, 0.118, 7.434], [0.341, 0.478, 2.998]]}}, "run_times": ["a learned potential's quench at 7 K/ps in LAMMPS, 4 melts to a run, 4 runs (399 atoms): 4,102 to 4,441 s each on 4 vCPUs (AMD EPYC).", "a learned potential's quench of 6 small cells in LAMMPS (82 atoms): 228 s on 4 vCPUs (AMD EPYC).", "r²SCAN relaxation, 6 runs (79 to 82 atoms): 24 to 34 s each on 16 vCPUs (AMD EPYC).", "r²SCAN single point, 6 runs (79 to 82 atoms): 8 to 11 s each on 16 vCPUs (AMD EPYC).", "HSE06 single point, 6 runs (79 to 82 atoms): 17 to 22 s each on 16 vCPUs (AMD EPYC)."]}